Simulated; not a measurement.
{"series": "NH₂ replaced by F, on AlN(0001), with NH₂ on three in four of the top Al atoms and NH₃ on the rest", "what_changes": "the coverage", "about": "These values are gathered from the members' own records, and the series may have further members that aren't given here. A pair of members is compared in the methods that have both. The methods disagree on it if two put it in opposite orders, each by more than any stated margin, and it's otherwise too close to tell if one is within that margin. Signs are counted likewise. A percentage is null where the mean size is within the margin. Agreement between methods doesn't show that they're right.", "quantities": [{"quantity": "the mean energy of NH₂(surface) + HF(g) → F(surface) + NH₃(g), in eV", "methods_and_checks": ["r²SCAN+rVV10, on the lowest structures that a search on learned potentials and DFT's relaxations found. A mean or a change counts from the starting surface. RPBE, rev-vdW-DF2 and HSE06 are single points on the r²SCAN+rVV10 structures and lattice, and of those only rev-vdW-DF2 has dispersion. The cell keeps the untreated lattice, so a modified layer can be strained. Energies have no zero-point, thermal or spin–orbit terms, and none is a barrier. These values haven't been checked against measurements."], "members": [{"member": "1.0 per nm², or 1/12 for each (1×1) cell of the unreconstructed face", "note": "The added atoms lie on the surface, and break none of its back bonds.", "r²SCAN+rVV10": -1.72, "RPBE": -1.93, "rev-vdW-DF2": -1.66, "HSE06": -1.76}, {"member": "3.0 per nm², or 1/4 for each (1×1) cell of the unreconstructed face", "note": "The added atoms lie on the surface, and break none of its back bonds.", "r²SCAN+rVV10": -1.63, "RPBE": -1.85, "rev-vdW-DF2": -1.57, "HSE06": -1.68}, {"member": "6.0 per nm², or 1/2 for each (1×1) cell of the unreconstructed face", "note": "The added atoms lie on the surface, and break none of its back bonds.", "r²SCAN+rVV10": -1.54, "RPBE": -1.74, "rev-vdW-DF2": -1.48, "HSE06": -1.59}, {"member": "9.0 per nm², or 3/4 for each (1×1) cell of the unreconstructed face", "note": "The added atoms lie on the surface, and break none of its back bonds.", "r²SCAN+rVV10": -1.39, "RPBE": -1.58, "rev-vdW-DF2": -1.33, "HSE06": -1.43}], "agreement": {"margin": 0.03, "all methods": {"on_each_member's_sign": {"agree": 4, "disagree": 0}, "on_each_pair's_order": {"agree": 6, "disagree": 0}}, "RPBE against r²SCAN+rVV10": {"on_each_member's_sign": {"agree": 4, "disagree": 0}, "on_each_pair's_order": {"agree": 6, "disagree": 0}, "mean_difference": -0.205, "mean_absolute_difference_as_percent_of_the_mean_size": 13.1, "mean_absolute_difference_in_changes_between_members_as_percent_of_their_mean_size": 9.3}, "rev-vdW-DF2 against r²SCAN+rVV10": {"on_each_member's_sign": {"agree": 4, "disagree": 0}, "on_each_pair's_order": {"agree": 6, "disagree": 0}, "mean_difference": 0.06, "mean_absolute_difference_as_percent_of_the_mean_size": 3.8, "mean_absolute_difference_in_changes_between_members_as_percent_of_their_mean_size": 0.0}, "HSE06 against r²SCAN+rVV10": {"on_each_member's_sign": {"agree": 4, "disagree": 0}, "on_each_pair's_order": {"agree": 6, "disagree": 0}, "mean_difference": -0.045, "mean_absolute_difference_as_percent_of_the_mean_size": 2.9, "mean_absolute_difference_in_changes_between_members_as_percent_of_their_mean_size": 3.7}}}, {"quantity": "the rise of the vacuum level over the slab's inside, in eV", "methods_and_checks": ["r²SCAN+rVV10, on the lowest structures that a search on learned potentials and DFT's relaxations found. A mean or a change counts from the starting surface. RPBE, rev-vdW-DF2 and HSE06 are single points on the r²SCAN+rVV10 structures and lattice, and of those only rev-vdW-DF2 has dispersion. The cell keeps the untreated lattice, so a modified layer can be strained. Energies have no zero-point, thermal or spin–orbit terms, and none is a barrier. These values haven't been checked against measurements."], "members": [{"member": "1.0 per nm², or 1/12 for each (1×1) cell of the unreconstructed face", "r²SCAN+rVV10": 0.37, "RPBE": 0.36, "rev-vdW-DF2": 0.36, "HSE06": 0.38}, {"member": "3.0 per nm², or 1/4 for each (1×1) cell of the unreconstructed face", "r²SCAN+rVV10": 0.5, "RPBE": 0.48, "rev-vdW-DF2": 0.48, "HSE06": 0.53}, {"member": "6.0 per nm², or 1/2 for each (1×1) cell of the unreconstructed face", "r²SCAN+rVV10": 0.94, "RPBE": 0.91, "rev-vdW-DF2": 0.9, "HSE06": 1.01}, {"member": "9.0 per nm², or 3/4 for each (1×1) cell of the unreconstructed face", "r²SCAN+rVV10": 1.78, "RPBE": 1.73, "rev-vdW-DF2": 1.72, "HSE06": 1.89}], "agreement": {"margin": 0.03, "all methods": {"on_each_member's_sign": {"agree": 4, "disagree": 0}, "on_each_pair's_order": {"agree": 6, "disagree": 0}}, "RPBE against r²SCAN+rVV10": {"on_each_member's_sign": {"agree": 4, "disagree": 0}, "on_each_pair's_order": {"agree": 6, "disagree": 0}, "mean_difference": -0.0275, "mean_absolute_difference_as_percent_of_the_mean_size": 3.1, "mean_absolute_difference_in_changes_between_members_as_percent_of_their_mean_size": 2.8}, "rev-vdW-DF2 against r²SCAN+rVV10": {"on_each_member's_sign": {"agree": 4, "disagree": 0}, "on_each_pair's_order": {"agree": 6, "disagree": 0}, "mean_difference": -0.0325, "mean_absolute_difference_as_percent_of_the_mean_size": 3.6, "mean_absolute_difference_in_changes_between_members_as_percent_of_their_mean_size": 3.6}, "HSE06 against r²SCAN+rVV10": {"on_each_member's_sign": {"agree": 4, "disagree": 0}, "on_each_pair's_order": {"agree": 6, "disagree": 0}, "mean_difference": 0.055, "mean_absolute_difference_as_percent_of_the_mean_size": 6.1, "mean_absolute_difference_in_changes_between_members_as_percent_of_their_mean_size": 7.3}}}, {"quantity": "the energy to take off AlF₃(g), in eV", "methods_and_checks": ["r²SCAN+rVV10. Each value is one local removal from the lowest structure that a search found, with ligands from within 5 Å. What stays behind was only relaxed, so a value is an upper bound, and can jump by several eV between members with the atom that was within reach and how well its hole heals. All the methods share those structures, so their agreement doesn't make such a jump a trend in etching. None has been checked against a measurement. RPBE, rev-vdW-DF2 and HSE06 are single points on the r²SCAN+rVV10 structures and lattice, and of those only rev-vdW-DF2 has dispersion. The cell keeps the untreated lattice, so a modified layer can be strained. Energies have no zero-point, thermal or spin–orbit terms, and none is a barrier."], "members": [{"member": "3.0 per nm², or 1/4 for each (1×1) cell of the unreconstructed face", "note": "Bonds cut: 4 Al–N and 3 Al–F. It had none of its 3 ligands, and took 3 from other atoms. With the rest in its lowest known form it would be 7.52 eV in r²SCAN+rVV10.", "r²SCAN+rVV10": 8.96, "RPBE": 6.89, "rev-vdW-DF2": 8.29, "HSE06": 8.05}, {"member": "6.0 per nm², or 1/2 for each (1×1) cell of the unreconstructed face", "note": "Bonds cut: 2 Al–F and 3 Al–N. It had 1 of its 3 ligands, and took 2 from other atoms.", "r²SCAN+rVV10": 8.59, "RPBE": 6.67, "rev-vdW-DF2": 7.95, "HSE06": 7.69}, {"member": "9.0 per nm², or 3/4 for each (1×1) cell of the unreconstructed face", "note": "Bonds cut: 3 Al–N and 2 Al–F. It had 1 of its 3 ligands, and took 2 from other atoms.", "r²SCAN+rVV10": 7.89, "RPBE": 6.15, "rev-vdW-DF2": 7.27, "HSE06": 7.01}], "agreement": {"margin": 0.03, "all methods": {"on_each_member's_sign": {"agree": 3, "disagree": 0}, "on_each_pair's_order": {"agree": 3, "disagree": 0}}, "RPBE against r²SCAN+rVV10": {"on_each_member's_sign": {"agree": 3, "disagree": 0}, "on_each_pair's_order": {"agree": 3, "disagree": 0}, "mean_difference": -1.91, "mean_absolute_difference_as_percent_of_the_mean_size": 22.5, "mean_absolute_difference_in_changes_between_members_as_percent_of_their_mean_size": 30.8}, "rev-vdW-DF2 against r²SCAN+rVV10": {"on_each_member's_sign": {"agree": 3, "disagree": 0}, "on_each_pair's_order": {"agree": 3, "disagree": 0}, "mean_difference": -0.643, "mean_absolute_difference_as_percent_of_the_mean_size": 7.6, "mean_absolute_difference_in_changes_between_members_as_percent_of_their_mean_size": 4.7}, "HSE06 against r²SCAN+rVV10": {"on_each_member's_sign": {"agree": 3, "disagree": 0}, "on_each_pair's_order": {"agree": 3, "disagree": 0}, "mean_difference": -0.897, "mean_absolute_difference_as_percent_of_the_mean_size": 10.6, "mean_absolute_difference_in_changes_between_members_as_percent_of_their_mean_size": 2.8}}}]}